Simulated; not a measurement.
{"series": "Ta clusters on Rh(111)", "what_changes": "the number of atoms", "about": "These values are gathered from the members' own records, and the series may have further members that aren't given here. A pair of members is compared in the methods that have both. The methods disagree on it if two put it in opposite orders, each by more than any stated margin, and it's otherwise too close to tell if one is within that margin. Signs are counted likewise. A percentage is null where the mean size is within the margin. Agreement between methods doesn't show that they're right.", "quantities": [{"quantity": "binding of the last atom, against a lone adatom, in eV", "methods_and_checks": ["Slab DFT in our DFT code, on the lowest flat and heaped clusters that a search with learned potentials and DFT found. Each semilocal method relaxed those, and any hybrid's or VASP's values are single points. A positive binding is a gain. One that breaks or much stretches a bond of the slab counts as reacted, and is used only where no other was found, or where most clusters react. A cluster is heaped if an atom sits on top of others, or stands over 1.2 Å above one and clearly further from the slab, so an upright one counts. Any other is called flat, and can be tilted, puckered or even three-dimensional. Either may be a saddle. This method missed our own marks against measurements. In r²SCAN+rVV10, dimers' binding on metals had a median error of 47% (0.09 eV; always guessing the measured median gives 34%), too strong in 6 of 14, with the right sign in 10 of 11 changes over 0.1 eV. Lone atoms' binding, nearly all on metals, had a median error of 26% (0.53 eV; always guessing the measured median gives 15%), too strong in 21 of 26, with the right sign in 48 of 62 changes over 0.1 eV. Whether the flat cluster of six is the lower gave the observed wetting in 50 of 59 pairs, and wrongly said 'wets' in 9 and 'does not wet' in 0, while guessing that metals alone are wetted gets 50. No nitride, silica or passivated face was among these. The search can miss a form's lowest cluster, and the slab, its mesh or a sheet's cell can be too small. A search of twice the effort from another seed, on 25 random pairs whose surface mostly stays intact, ended over 0.1 eV lower for 8 of 129 structures and as much higher for 1 (by at most 1.2 eV, or 11% of that one's binding against free atoms). It found 6 forms that the first hadn't, and missed 3. With a denser mesh (and a metal one layer thicker) or a wider sheet, the binding per atom of 12 clusters of four against free atoms moved by at most 0.09 eV (2%). Heaped less flat moved by at most 0.11 eV (10% of its mean size), but for one case whose new search missed the lowest heap, by 2.0 eV."], "members": [{"member": "2 atoms", "note": "Its own record lists doubts.", "PBEsol": -0.43, "r²SCAN+rVV10": -0.42, "RPBE": -0.39}, {"member": "3 atoms", "note": "Its own record lists doubts.", "PBEsol": -0.4, "r²SCAN+rVV10": -0.43, "RPBE": -0.46}, {"member": "4 atoms", "note": "Its own record lists doubts.", "PBEsol": -0.21, "r²SCAN+rVV10": -0.09, "RPBE": -0.18}, {"member": "5 atoms", "note": "Its own record lists doubts.", "PBEsol": -0.06, "r²SCAN+rVV10": -0.13, "RPBE": -0.16}, {"member": "6 atoms", "note": "Its own record lists doubts.", "PBEsol": 0.01, "r²SCAN+rVV10": -0.01, "RPBE": -0.03}], "agreement": {"margin": 0.05, "all methods": {"on_each_member's_sign": {"agree": 4, "disagree": 0, "too_close_to_tell": 1}, "on_each_pair's_order": {"agree": 8, "disagree": 0, "too_close_to_tell": 2}}, "r²SCAN+rVV10 against PBEsol": {"on_each_member's_sign": {"agree": 4, "disagree": 0, "too_close_to_tell": 1}, "on_each_pair's_order": {"agree": 8, "disagree": 0, "too_close_to_tell": 2}, "mean_difference": 0.002, "mean_absolute_difference_as_percent_of_the_mean_size": 22.5, "mean_absolute_difference_in_changes_between_members_as_percent_of_their_mean_size": 34.4}, "RPBE against PBEsol": {"on_each_member's_sign": {"agree": 4, "disagree": 0, "too_close_to_tell": 1}, "on_each_pair's_order": {"agree": 8, "disagree": 0, "too_close_to_tell": 2}, "mean_difference": -0.026, "mean_absolute_difference_as_percent_of_the_mean_size": 24.3, "mean_absolute_difference_in_changes_between_members_as_percent_of_their_mean_size": 30.3}}}, {"quantity": "energy per atom over the bulk metal, in eV", "methods_and_checks": ["Slab DFT in our DFT code, on the lowest flat and heaped clusters that a search with learned potentials and DFT found. Each semilocal method relaxed those, and any hybrid's or VASP's values are single points. A positive binding is a gain. One that breaks or much stretches a bond of the slab counts as reacted, and is used only where no other was found, or where most clusters react. A cluster is heaped if an atom sits on top of others, or stands over 1.2 Å above one and clearly further from the slab, so an upright one counts. Any other is called flat, and can be tilted, puckered or even three-dimensional. Either may be a saddle. This method missed our own marks against measurements. In r²SCAN+rVV10, dimers' binding on metals had a median error of 47% (0.09 eV; always guessing the measured median gives 34%), too strong in 6 of 14, with the right sign in 10 of 11 changes over 0.1 eV. Lone atoms' binding, nearly all on metals, had a median error of 26% (0.53 eV; always guessing the measured median gives 15%), too strong in 21 of 26, with the right sign in 48 of 62 changes over 0.1 eV. Whether the flat cluster of six is the lower gave the observed wetting in 50 of 59 pairs, and wrongly said 'wets' in 9 and 'does not wet' in 0, while guessing that metals alone are wetted gets 50. No nitride, silica or passivated face was among these. The search can miss a form's lowest cluster, and the slab, its mesh or a sheet's cell can be too small. A search of twice the effort from another seed, on 25 random pairs whose surface mostly stays intact, ended over 0.1 eV lower for 8 of 129 structures and as much higher for 1 (by at most 1.2 eV, or 11% of that one's binding against free atoms). It found 6 forms that the first hadn't, and missed 3. With a denser mesh (and a metal one layer thicker) or a wider sheet, the binding per atom of 12 clusters of four against free atoms moved by at most 0.09 eV (2%). Heaped less flat moved by at most 0.11 eV (10% of its mean size), but for one case whose new search missed the lowest heap, by 2.0 eV."], "members": [{"member": "2 atoms", "note": "Its own record lists doubts.", "PBEsol": 0.44, "r²SCAN+rVV10": 0.43, "RPBE": 0.41}, {"member": "3 atoms", "note": "Its own record lists doubts.", "PBEsol": 0.51, "r²SCAN+rVV10": 0.5, "RPBE": 0.49}, {"member": "4 atoms", "note": "Its own record lists doubts.", "PBEsol": 0.49, "r²SCAN+rVV10": 0.46, "RPBE": 0.47}, {"member": "5 atoms", "note": "Its own record lists doubts.", "PBEsol": 0.45, "r²SCAN+rVV10": 0.44, "RPBE": 0.45}, {"member": "6 atoms", "note": "Its own record lists doubts.", "PBEsol": 0.41, "r²SCAN+rVV10": 0.4, "RPBE": 0.41}], "agreement": {"margin": 0.04, "all methods": {"on_each_member's_sign": {"agree": 5, "disagree": 0}, "on_each_pair's_order": {"agree": 3, "disagree": 0, "too_close_to_tell": 7}}, "r²SCAN+rVV10 against PBEsol": {"on_each_member's_sign": {"agree": 5, "disagree": 0}, "on_each_pair's_order": {"agree": 4, "disagree": 0, "too_close_to_tell": 6}, "mean_difference": -0.014, "mean_absolute_difference_as_percent_of_the_mean_size": 3.0, "mean_absolute_difference_in_changes_between_members_as_percent_of_their_mean_size": 16.0}, "RPBE against PBEsol": {"on_each_member's_sign": {"agree": 5, "disagree": 0}, "on_each_pair's_order": {"agree": 4, "disagree": 0, "too_close_to_tell": 6}, "mean_difference": -0.014, "mean_absolute_difference_as_percent_of_the_mean_size": 3.0, "mean_absolute_difference_in_changes_between_members_as_percent_of_their_mean_size": 32.0}}}, {"quantity": "heaped less flat, for the whole cluster (positive if flat is lower), in eV", "methods_and_checks": ["Slab DFT in our DFT code, on the lowest flat and heaped clusters that a search with learned potentials and DFT found. Each semilocal method relaxed those, and any hybrid's or VASP's values are single points. A positive binding is a gain. One that breaks or much stretches a bond of the slab counts as reacted, and is used only where no other was found, or where most clusters react. A cluster is heaped if an atom sits on top of others, or stands over 1.2 Å above one and clearly further from the slab, so an upright one counts. Any other is called flat, and can be tilted, puckered or even three-dimensional. Either may be a saddle. This method missed our own marks against measurements. In r²SCAN+rVV10, dimers' binding on metals had a median error of 47% (0.09 eV; always guessing the measured median gives 34%), too strong in 6 of 14, with the right sign in 10 of 11 changes over 0.1 eV. Lone atoms' binding, nearly all on metals, had a median error of 26% (0.53 eV; always guessing the measured median gives 15%), too strong in 21 of 26, with the right sign in 48 of 62 changes over 0.1 eV. Whether the flat cluster of six is the lower gave the observed wetting in 50 of 59 pairs, and wrongly said 'wets' in 9 and 'does not wet' in 0, while guessing that metals alone are wetted gets 50. No nitride, silica or passivated face was among these. The search can miss a form's lowest cluster, and the slab, its mesh or a sheet's cell can be too small. A search of twice the effort from another seed, on 25 random pairs whose surface mostly stays intact, ended over 0.1 eV lower for 8 of 129 structures and as much higher for 1 (by at most 1.2 eV, or 11% of that one's binding against free atoms). It found 6 forms that the first hadn't, and missed 3. With a denser mesh (and a metal one layer thicker) or a wider sheet, the binding per atom of 12 clusters of four against free atoms moved by at most 0.09 eV (2%). Heaped less flat moved by at most 0.11 eV (10% of its mean size), but for one case whose new search missed the lowest heap, by 2.0 eV."], "members": [{"member": "4 atoms", "note": "Its own record lists doubts.", "PBEsol": 1.55, "r²SCAN+rVV10": 1.61, "RPBE": 1.28}, {"member": "5 atoms", "note": "Its own record lists doubts.", "PBEsol": 0.98, "r²SCAN+rVV10": 1.1, "RPBE": 0.79}, {"member": "6 atoms", "note": "Its own record lists doubts.", "PBEsol": 0.43, "r²SCAN+rVV10": 0.49, "RPBE": 0.42}], "agreement": {"margin": 0.05, "all methods": {"on_each_member's_sign": {"agree": 3, "disagree": 0}, "on_each_pair's_order": {"agree": 3, "disagree": 0}}, "r²SCAN+rVV10 against PBEsol": {"on_each_member's_sign": {"agree": 3, "disagree": 0}, "on_each_pair's_order": {"agree": 3, "disagree": 0}, "mean_difference": 0.08, "mean_absolute_difference_as_percent_of_the_mean_size": 8.1, "mean_absolute_difference_in_changes_between_members_as_percent_of_their_mean_size": 5.4}, "RPBE against PBEsol": {"on_each_member's_sign": {"agree": 3, "disagree": 0}, "on_each_pair's_order": {"agree": 3, "disagree": 0}, "mean_difference": -0.157, "mean_absolute_difference_as_percent_of_the_mean_size": 15.9, "mean_absolute_difference_in_changes_between_members_as_percent_of_their_mean_size": 23.2}}}]}